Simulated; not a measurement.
{"reaction": "MoO2(acac)2 + Si2H6 → Mo(SiH3O)2(acac)2", "what": "[3+2] addition in the gas: the Si–SiH3 bond of Si2H6 splits between two oxo ligands, which reduces the Mo.", "abbreviations": {"acac": "acetylacetonate, C5H7O2"}, "about": "One reaction of two uncharged molecules in the gas. The first is a precursor for atomic layer or chemical vapour deposition, a fragment of one or the product of its earlier exchanges, and the other a co-reactant, etchant, by-product or radical that it may meet. Such reactions run where doses overlap, and are only analogues of those on a surface. The reaction was listed by rule, so the same pair may react faster in another way, and its molecules may never have been made. Each is taken as a monomer, though some, such as BH3 and many of Al's, dimerise. Formulas show which atoms are joined, and no multiple bonds.", "method": {"program": "PySCF 2.15.1, in Gaussian basis sets with density fitting. Elements beyond Kr have scalar-relativistic core potentials, and lighter ones no relativity.", "search": "The learned potential OrbMol-v2 searched each molecule's shapes, conformers and spins. It sought the path from random guesses with the bonds half made, and by drawing the free molecules together, and followed each saddle down on both sides. Isomers of one complex are taken to interconvert freely.", "structures": "The lowest few forms of each molecule and the lowest path's saddles were relaxed in ωB97X-D3(BJ), in def2-TZVP with def2-SVP on C and H. So were that path's intermediates, and the reactants' complex and the deepest one where the potential binds them by over 34 kJ/mol, in one whole spin. That functional also gave the harmonic vibrations (by finite differences), the dipoles, the Mayer bond orders and the Hirshfeld charges, whose free atoms are spherical, spin-restricted Hartree–Fock ones.", "energies": "Single points on those structures in def2-TZVPD, with no counterpoise correction. ωB97M-V is the main method, and each molecule has the spin that is lowest in it. Open shells are unrestricted, and so is a singlet saddle, pair's complex or molecule with a partly filled d shell, where ωB97X-D3(BJ) finds that lower. Those states were tested for stability only in that functional, from which the others start. The d⁰ molecules of Cr, Ru and Os were tested too, unless a doubt says otherwise, but are taken as open shells only where all four functionals prefer that by 8 kJ/mol or more, since exact exchange favours it. Other singlet molecules are restricted and untested. r²SCAN has no exact exchange, and usually puts barriers too low. Spin–orbit coupling is left out, but for the levels of free O, OH and halogen atoms, which are from separate first-order PBE0 runs in our DFT code.", "thermal_terms": "Ideal gases at 1 bar, of rigid rotors with unscaled harmonic vibrations, each in one conformer. The entropy of modes under about 100 cm⁻¹ is damped by Grimme's formula. All the methods share these terms."}, "known_errors": ["Against measurements on small molecules, ωB97M-V missed three of our five marks. Its reaction enthalpies are off by 7 kJ/mol on average (8%) in 27 cases with no transition metal, which passed, and by 20 (24%) in 14 with one, which missed. Its 16 rates of abstraction are off threefold on average, which passed. Its 12 other rates are off twentyfold, and their changes between like cases by 106%, which missed. The worst are its only two of transition metals: Ti(NMe2)4 with NH3 is ten million times too slow, for no known reason, and Fe(CO)4 with H2, which changes spin, 20,000 times too fast. Its 20 activation energies are off by 7 kJ/mol (42%), which missed. In that order CCSD(T), which lacks that Ti case, is off by 6%, 16%, elevenfold, eightfold and 21%. Four more cases have no calculated rate. Nearly all the rates are of silanes and germanes, and none is of Mo, W, Ru, Rh or Ir, nor of an exchange between centres, a silylation, an addition to an oxo or a transfer of O.", "In 47 random cases with a rate, most of them small, a separate search from other random starts gave one over ten times higher in 1 (2%), by 300,000 times, and over ten times lower in 2.", "DFT refines only the potential's lowest saddle for a stage, unless that fails. "], "molecules": {"MoO2(acac)2": {"spin": "singlet", "charges_e": ["Mo +0.93"], "dipole_D": 7.13, "symmetry_number": 2}, "Si2H6": {"spin": "singlet", "reacting_bonds": ["Si–Si 2.33 Å, order 0.95"], "charges_e": ["Si +0.20"], "dipole_D": 0.0, "symmetry_number": 6}, "Mo(SiH3O)2(acac)2": {"spin": "triplet", "other_spins_over_it_kJ_mol": {"singlet, as one determinant that mixes spins (⟨S²⟩ is 0.99 in ωB97M-V), so the pure spin's gap can be twice this": {"ωB97M-V": 34.8, "PW6B95-D3(BJ)": 31.1, "PBE0-D3(BJ)": 34.6, "r²SCAN-D4": 36.6}}, "reacting_bonds": ["Si–O 1.64 Å, order 1.10", "Si–O 1.64 Å, order 1.11"], "charges_e": ["Mo +0.81", "Si +0.35", "Si +0.35"], "dipole_D": 5.29, "symmetry_number": 1}}, "the_parted_bond_in_the_product": "Si–Si 4.88 Å, order 0.00", "reaction_enthalpy_at_298_K_kJ_mol": {"ωB97M-V": -262.7, "PW6B95-D3(BJ)": -230.7, "PBE0-D3(BJ)": -220.2, "r²SCAN-D4": -192.8, "range": "69.9 kJ/mol, 31% of their mean size", "signs": "agree"}, "of_which_zero_point_kJ_mol": 10.3, "reaction_entropy_at_298_K_J_mol_K": -146.9, "ωB97M-V_reaction_free_energy_at_1_bar_kJ_mol": {"100 °C": -206.6, "200 °C": -189.9, "300 °C": -173.1, "400 °C": -156.2}, "paths": [{"whole_spin": "singlet", "tries": 312, "path": "None was found, which doesn't show that the reaction is slow."}, {"whole_spin": "triplet", "tries": 312, "path": "None was found, which doesn't show that the reaction is slow."}], "run_times": ["search over shapes, conformers and spins, with the learned potential OrbMol-v2, 2 runs (31 to 39 atoms): 189 to 342 s each on 16 vCPUs (AMD EPYC).", "ωB97X-D3(BJ) relaxations and vibrations, and single points in four functionals, in PySCF, 2 runs (31 to 39 atoms): 3,719 to 42,013 s each on 32 vCPUs (AMD EPYC).", "search over shapes, conformers and spins, with the learned potential OrbMol-v2 (8 atoms): 16 s on 4 vCPUs (Intel Xeon).", "ωB97X-D3(BJ) relaxations and vibrations, and single points in four functionals, in PySCF (8 atoms): 60 s on 4 vCPUs (AMD EPYC).", "search for a reaction's path, with the learned potential OrbMol-v2, 4 runs (39 atoms): 2,130 to 3,455 s each on 16 vCPUs (AMD EPYC, Intel Xeon)."]}